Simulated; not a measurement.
{"series": "Ideal strengths of 2H-WS2", "what_changes": "the load", "about": "These values are gathered from the members' own records, and the series may have further members that aren't given here. A pair of members is compared in the methods that have both. The methods disagree on it if two put it in opposite orders, each by more than any stated margin, and it's otherwise too close to tell if one is within that margin. Signs are counted likewise. A percentage is null where the mean size is within the margin. Agreement between methods doesn't show that they're right.", "quantities": [{"quantity": "the peak stress, in GPa", "methods_and_checks": [{"for": ["tension along [0 0 0 1]", "tension along [1 0 -1 0]", "tension along [2 -1 -1 0]"], "about": "The ideal strength is the first peak of the true stress against the engineering strain, along a path that keeps the cell's periodicity and the symmetry that the load leaves. It is an upper bound for a crystal with no defects, and real ones usually fail far below it. Each functional followed its own path in VASP 6.6.1 (a patched build), but any value of HSE06's is an estimate from a single point. On the cases calculated so far, the main method missed its check against published measurements, most of them taken from abstracts or at second hand: the limit in tension should be at least the strength of the best whiskers, nanowires and sheets, and was 2.4 times that at the median of 31 axes. But it was over 10% below in 5, mostly fcc metals along [1 1 0], whose measurements are themselves doubtful. Over all, the order was right in 84% of the pairs whose measurements differ by over 30%. "}, {"for": ["shear on (0 0 0 1) along [1 -1 0 0]", "shear on (0 0 0 1) along [2 -1 -1 0]", "shear on (1 0 -1 0) along [-1 2 -1 0]"], "about": "The ideal strength is the first peak of the true stress against the engineering strain, along a path that keeps the cell's periodicity and the symmetry that the load leaves. It is an upper bound for a crystal with no defects, and real ones usually fail far below it. Each functional followed its own path in VASP 6.6.1 (a patched build), but any value of HSE06's is an estimate from a single point. On the cases calculated so far, the main method missed its check against published measurements, most of them taken from abstracts or at second hand: a crystal's lowest limit in shear differed from the stress at an indenter's first pop-in by 38% (1.9 GPa) at the median of 22 crystals, and was the higher in 12, and the order was right in 83% of the pairs whose measurements differ by over 30%. "}], "members": [{"member": "tension along [0 0 0 1]", "r2SCAN+rVV10": 1.81}, {"member": "tension along [1 0 -1 0]", "r2SCAN+rVV10": 29.0, "rev-vdW-DF2": 28.0, "optB88-vdW": 26.5, "HSE06": 29.5}, {"member": "tension along [2 -1 -1 0]", "note": "In r²SCAN+rVV10 the structure changes abruptly, or the stress dips, just past 15.0% strain and 20.1 GPa, so its highest stress may be another form's. In rev-vdW-DF2 the structure changes abruptly, or the stress dips, just past 15.0% strain and 18.4 GPa, so its highest stress may be another form's. In optB88-vdW the structure changes abruptly, or the stress dips, just past 15.0% strain and 17.8 GPa, so its highest stress may be another form's.", "r2SCAN+rVV10": 21.5, "rev-vdW-DF2": 19.4, "optB88-vdW": 19.4, "HSE06": 22.4}, {"member": "shear on (0 0 0 1) along [1 -1 0 0]", "r2SCAN+rVV10": 0.6}, {"member": "shear on (0 0 0 1) along [2 -1 -1 0]", "r2SCAN+rVV10": 0.68}, {"member": "shear on (1 0 -1 0) along [-1 2 -1 0]", "note": "In r²SCAN+rVV10 the path becomes unstable at about 13.9% strain and 11.4 GPa, which is 85% of its highest stress, by a long elastic wave that runs along about (-0.7, 0, 0.7) in x, y and z and moves the atoms along (0, -1, 0). Beyond that the crystal would leave this path. It may fail there, or turn into a less symmetric form that carries more, which wasn't followed.", "r2SCAN+rVV10": 13.4, "rev-vdW-DF2": 12.3, "optB88-vdW": 11.9, "HSE06": 14.0}]}, {"quantity": "the strain at the peak, in per cent", "methods_and_checks": [{"for": ["tension along [0 0 0 1]", "tension along [1 0 -1 0]", "tension along [2 -1 -1 0]"], "about": "The ideal strength is the first peak of the true stress against the engineering strain, along a path that keeps the cell's periodicity and the symmetry that the load leaves. It is an upper bound for a crystal with no defects, and real ones usually fail far below it. Each functional followed its own path in VASP 6.6.1 (a patched build), but any value of HSE06's is an estimate from a single point. On the cases calculated so far, the main method missed its check against published measurements, most of them taken from abstracts or at second hand: the limit in tension should be at least the strength of the best whiskers, nanowires and sheets, and was 2.4 times that at the median of 31 axes. But it was over 10% below in 5, mostly fcc metals along [1 1 0], whose measurements are themselves doubtful. Over all, the order was right in 84% of the pairs whose measurements differ by over 30%. "}, {"for": ["shear on (0 0 0 1) along [1 -1 0 0]", "shear on (0 0 0 1) along [2 -1 -1 0]", "shear on (1 0 -1 0) along [-1 2 -1 0]"], "about": "The ideal strength is the first peak of the true stress against the engineering strain, along a path that keeps the cell's periodicity and the symmetry that the load leaves. It is an upper bound for a crystal with no defects, and real ones usually fail far below it. Each functional followed its own path in VASP 6.6.1 (a patched build), but any value of HSE06's is an estimate from a single point. On the cases calculated so far, the main method missed its check against published measurements, most of them taken from abstracts or at second hand: a crystal's lowest limit in shear differed from the stress at an indenter's first pop-in by 38% (1.9 GPa) at the median of 22 crystals, and was the higher in 12, and the order was right in 83% of the pairs whose measurements differ by over 30%. "}], "members": [{"member": "tension along [0 0 0 1]", "r2SCAN+rVV10": 10.0, "rev-vdW-DF2": 9.4, "optB88-vdW": 11.0}, {"member": "tension along [1 0 -1 0]", "r2SCAN+rVV10": 25.0, "rev-vdW-DF2": 27.5, "optB88-vdW": 25.0}, {"member": "tension along [2 -1 -1 0]", "note": "In r²SCAN+rVV10 the structure changes abruptly, or the stress dips, just past 15.0% strain and 20.1 GPa, so its highest stress may be another form's. In rev-vdW-DF2 the structure changes abruptly, or the stress dips, just past 15.0% strain and 18.4 GPa, so its highest stress may be another form's. In optB88-vdW the structure changes abruptly, or the stress dips, just past 15.0% strain and 17.8 GPa, so its highest stress may be another form's.", "r2SCAN+rVV10": 22.5, "rev-vdW-DF2": 21.2, "optB88-vdW": 22.5}, {"member": "shear on (0 0 0 1) along [1 -1 0 0]", "r2SCAN+rVV10": 5.2, "rev-vdW-DF2": 5.2, "optB88-vdW": 5.2}, {"member": "shear on (0 0 0 1) along [2 -1 -1 0]", "r2SCAN+rVV10": 7.0, "rev-vdW-DF2": 7.0, "optB88-vdW": 6.5}, {"member": "shear on (1 0 -1 0) along [-1 2 -1 0]", "note": "In r²SCAN+rVV10 the path becomes unstable at about 13.9% strain and 11.4 GPa, which is 85% of its highest stress, by a long elastic wave that runs along about (-0.7, 0, 0.7) in x, y and z and moves the atoms along (0, -1, 0). Beyond that the crystal would leave this path. It may fail there, or turn into a less symmetric form that carries more, which wasn't followed.", "r2SCAN+rVV10": 21.0, "rev-vdW-DF2": 21.0, "optB88-vdW": 21.0}], "agreement": {"margin": 2.0, "all methods": {"on_each_member's_sign": {"agree": 6, "disagree": 0}, "on_each_pair's_order": {"agree": 13, "disagree": 0, "too_close_to_tell": 2}}, "rev-vdW-DF2 against r2SCAN+rVV10": {"on_each_member's_sign": {"agree": 6, "disagree": 0}, "on_each_pair's_order": {"agree": 13, "disagree": 0, "too_close_to_tell": 2}, "mean_difference": 0.1, "mean_absolute_difference_as_percent_of_the_mean_size": 4.9, "mean_absolute_difference_in_changes_between_members_as_percent_of_their_mean_size": 13.3}, "optB88-vdW against r2SCAN+rVV10": {"on_each_member's_sign": {"agree": 6, "disagree": 0}, "on_each_pair's_order": {"agree": 13, "disagree": 0, "too_close_to_tell": 2}, "mean_difference": 0.0833, "mean_absolute_difference_as_percent_of_the_mean_size": 1.7, "mean_absolute_difference_in_changes_between_members_as_percent_of_their_mean_size": 4.8}}}]}